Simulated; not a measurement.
{"formula": "LaCoSb", "space_group": "Cmcm", "property": "magnetic ground state among collinear orders", "method": {"name": "r²SCAN", "program": "dft", "known_error": "On metals of V to Ni other than oxides and halides in our tests, it told rightly whether a magnet has a net moment or is an antiferromagnet in 82 of 96, made strong magnets' net moments 14% too large on average, and gave moments to 13 of 22 that have no magnetic order. Its competing phases and elements may have used any of our builds. Put on one zero, their energies agreed within 0.13 meV per atom in nine of ten, but about one magnetic run in fifty ended in another state."}, "notes": ["The moments are spins alone, and a site's is that within a sphere whose radius is about 0.4 of its atom's shortest bond.", "The values with spin–orbit coupling rest on a further run, with no atom moved and the spins started along c. All the others leave it out.", "Plain r²SCAN's moments in the antiferromagnetic metals that we tested were about right where the measured ones are large, but 1 to 2 μB too high where those are about 2 μB or less. Plain r²SCAN also gives moments, small or large, to many metals that have no magnetic order."], "caution": "Some of these results are doubtful; see the notes after them.", "structure": {"cell": {"a": 4.495, "b": 7.566, "c": 8.665}, "sites": [["La", "4a", 0, 0, 0], ["Co", "4c", 0, 0.3165, 0.25], ["Sb", "4c", 0, 0.6598, 0.25]], "relaxed_in": "r²SCAN", "starting_structure": "a guess, made by putting other elements into a known structure and scaling its cell"}, "values": {"magnetic_order": "antiferromagnetic", "kind_of_order_is_decided_in_this_method": false, "net_moment_μB_per_formula_unit": 0.0, "site_moments_μB": {"Co": [1.58, -1.58]}, "with_spin_orbit": {"sizes_of_spin_moments_μB": {"Co": 1.57}}, "without_it_on_the_same_k_points": {"sizes_of_spin_moments_μB": {"Co": 1.58}}, "list_of_orders": [{"order": "the ground state's order (spins opposed in all of the Co–Co pairs at 4.40 Å, all at 5.00 Å and none at 6.48 Å)", "energy_meV_per_magnetic_atom": -14.3}, {"order": "parallel spins", "energy_meV_per_magnetic_atom": 0}, {"order": "spins opposed in all of the Co–Co pairs at 4.40 Å, half at 5.00 Å and half at 6.48 Å", "energy_meV_per_magnetic_atom": 6.2}, {"order": "spins opposed in half of the Co–Co pairs at 4.40 Å, half at 5.00 Å and all at 6.48 Å", "energy_meV_per_magnetic_atom": 16.4}]}, "ground_state": {"method": "r²SCAN", "program": "dft", "energy_above_hull_meV_per_atom": 362}, "notes_on_the_results": {"notes": ["A second start reached a lower form with another magnetic state, so the kind of order isn't decided.", "By their coarse meshes of k-points, the list's energies can be several meV off.", "The crystal's relaxation began in space group Pnma with 12 atoms in the primitive cell, and ended within 0.03 Å of the higher symmetry of space group Cmcm.", "Started from a learned potential's guess instead, DFT relaxes the crystal into another form, with space group Pnma and 22.77 Å³ per atom, which is 11 meV per atom lower, and which the energy above the hull doesn't count. That form is ferromagnetic, with moments of up to 1.42 μB within atomic spheres.", "Spins are opposed in all of the Co–Co pairs at 4.40 Å and in none at 4.49 Å. The spins form alternating (100) layers, 2.2 Å apart.", "This is the lowest state found from 18 collinear starts. The list's distances and energies, per Co, are from rougher runs with fewer k-points, on the structure relaxed from parallel spins. With the two compared states relaxed and with the full k-points, this state lies 16.9 meV per Co below parallel spins. The list leaves out further states, from +16.4 up."]}}